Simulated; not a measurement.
{"series": "Reactions of Rh(EtCp) in the gas: oxidative addition", "what_changes": "the other molecule", "about": "These values are gathered from the members' own records, and the series may have further members that aren't given here. A pair of members is compared in the methods that have both. The methods disagree on it if two put it in opposite orders, each by more than any stated margin, and it's otherwise too close to tell if one is within that margin. Signs are counted likewise. A percentage is null where the mean size is within the margin. Agreement between methods doesn't show that they're right.", "quantities": [{"quantity": "the reaction's enthalpy at 298 K, in kJ/mol", "methods_and_checks": ["Single points in def2-TZVPD in PySCF, on ωB97X-D3(BJ) structures (or in a few cases ωB97X-V's) that the learned potential OrbMol-v2 proposed, with harmonic thermal terms. Each is one reaction of free molecules in the gas, which was listed by rule, and the pair may react faster in another way. Against measurements on small molecules, ωB97M-V missed three of our five marks. Its reaction enthalpies are off by 7 kJ/mol on average (8%) in 27 cases with no transition metal, which passed, and by 20 (24%) in 14 with one, which missed. Its 16 rates of abstraction are off threefold on average, which passed. Its 12 other rates are off twentyfold, and their changes between like cases by 106%, which missed. The worst are its only two of transition metals: Ti(NMe2)4 with NH3 is ten million times too slow, for no known reason, and Fe(CO)4 with H2, which changes spin, 20,000 times too fast. Its 20 activation energies are off by 7 kJ/mol (42%), which missed. In that order CCSD(T), which lacks that Ti case, is off by 6%, 16%, elevenfold, eightfold and 21%. Four more cases have no calculated rate. Nearly all the rates are of silanes and germanes, and none is of Mo, W, Ru, Rh or Ir, nor of an exchange between centres, a silylation, an addition to an oxo or a transfer of O."], "members": [{"member": "Rh(EtCp) + CH3CH2I → Rh(C2H5)(EtCp)I (EtCp is ethylcyclopentadienyl, C7H9) (Rh(EtCp) as a triplet)", "note": "Its own record has doubts.", "ωB97M-V": -256.4, "PW6B95-D3(BJ)": -264.9, "PBE0-D3(BJ)": -270.9, "r²SCAN-D4": -304.3}, {"member": "Rh(EtCp) + CH3OH → RhH(CH3O)(EtCp) (EtCp is ethylcyclopentadienyl, C7H9) (Rh(EtCp) as a triplet)", "note": "Its own record has doubts.", "ωB97M-V": -100.0, "PW6B95-D3(BJ)": -106.7, "PBE0-D3(BJ)": -113.4, "r²SCAN-D4": -169.7}, {"member": "Rh(EtCp) + CH4 → RhH(EtCp)(CH3) (EtCp is ethylcyclopentadienyl, C7H9) (Rh(EtCp) as a triplet)", "note": "Its own record has doubts.", "ωB97M-V": -52.8, "PW6B95-D3(BJ)": -51.9, "PBE0-D3(BJ)": -64.1, "r²SCAN-D4": -100.8}, {"member": "Rh(EtCp) + Cl2 → Rh(EtCp)Cl2 (EtCp is ethylcyclopentadienyl, C7H9) (Rh(EtCp) as a triplet)", "note": "Its own record has doubts.", "ωB97M-V": -433.1, "PW6B95-D3(BJ)": -446.0, "PBE0-D3(BJ)": -454.1, "r²SCAN-D4": -506.0}, {"member": "Rh(EtCp) + H2 → RhH2(EtCp) (EtCp is ethylcyclopentadienyl, C7H9) (Rh(EtCp) as a triplet)", "note": "Its own record has doubts.", "ωB97M-V": -115.1, "PW6B95-D3(BJ)": -111.0, "PBE0-D3(BJ)": -123.9, "r²SCAN-D4": -153.5}, {"member": "Rh(EtCp) + H2O → RhH(EtCp)(OH) (EtCp is ethylcyclopentadienyl, C7H9) (Rh(EtCp) as a triplet)", "note": "Its own record has doubts.", "ωB97M-V": -99.2, "PW6B95-D3(BJ)": -104.9, "PBE0-D3(BJ)": -111.2, "r²SCAN-D4": -165.0}, {"member": "Rh(EtCp) + H2S → RhH(EtCp)(SH) (EtCp is ethylcyclopentadienyl, C7H9) (Rh(EtCp) as a triplet)", "note": "Its own record has doubts.", "ωB97M-V": -188.3, "PW6B95-D3(BJ)": -200.4, "PBE0-D3(BJ)": -212.1, "r²SCAN-D4": -256.5}, {"member": "Rh(EtCp) + HBr → RhH(EtCp)Br (EtCp is ethylcyclopentadienyl, C7H9) (Rh(EtCp) as a triplet)", "note": "Its own record has doubts.", "ωB97M-V": -209.2, "PW6B95-D3(BJ)": -217.7, "PBE0-D3(BJ)": -225.8, "r²SCAN-D4": -265.4}, {"member": "Rh(EtCp) + HCl → RhH(EtCp)Cl (EtCp is ethylcyclopentadienyl, C7H9) (Rh(EtCp) as a triplet)", "note": "Its own record has doubts.", "ωB97M-V": -187.4, "PW6B95-D3(BJ)": -194.8, "PBE0-D3(BJ)": -202.2, "r²SCAN-D4": -245.0}, {"member": "Rh(EtCp) + HF → RhH(EtCp)F (EtCp is ethylcyclopentadienyl, C7H9) (Rh(EtCp) as a triplet)", "note": "Its own record has doubts.", "ωB97M-V": -110.0, "PW6B95-D3(BJ)": -114.6, "PBE0-D3(BJ)": -117.4, "r²SCAN-D4": -172.1}, {"member": "Rh(EtCp) + HI → RhH(EtCp)I (EtCp is ethylcyclopentadienyl, C7H9) (Rh(EtCp) as a triplet)", "note": "Its own record has doubts.", "ωB97M-V": -224.3, "PW6B95-D3(BJ)": -235.4, "PBE0-D3(BJ)": -244.5, "r²SCAN-D4": -281.3}, {"member": "Rh(EtCp) + N2H4 → Rh(EtCp)(NH2)2 (EtCp is ethylcyclopentadienyl, C7H9) (Rh(EtCp) as a triplet)", "note": "Its own record has doubts.", "ωB97M-V": -237.1, "PW6B95-D3(BJ)": -249.7, "PBE0-D3(BJ)": -255.7, "r²SCAN-D4": -319.2}, {"member": "Rh(EtCp) + NH3 → RhH(EtCp)(NH2) (EtCp is ethylcyclopentadienyl, C7H9) (Rh(EtCp) as a triplet)", "note": "Its own record has doubts.", "ωB97M-V": -110.9, "PW6B95-D3(BJ)": -117.0, "PBE0-D3(BJ)": -126.8, "r²SCAN-D4": -174.5}, {"member": "Rh(EtCp) + PH3 → RhH(EtCp)(PH2) (EtCp is ethylcyclopentadienyl, C7H9) (Rh(EtCp) as a triplet)", "note": "Its own record has doubts.", "ωB97M-V": -167.7, "PW6B95-D3(BJ)": -181.1, "PBE0-D3(BJ)": -196.3, "r²SCAN-D4": -239.2}, {"member": "Rh(EtCp) + Si2H6 → Rh(EtCp)(SiH3)2 (EtCp is ethylcyclopentadienyl, C7H9) (Rh(EtCp) as a triplet)", "note": "Its own record has doubts.", "ωB97M-V": -217.5, "PW6B95-D3(BJ)": -221.1, "PBE0-D3(BJ)": -225.7, "r²SCAN-D4": -257.0}, {"member": "Rh(EtCp) + SiH2Cl2 → Rh(SiH2Cl)(EtCp)Cl (EtCp is ethylcyclopentadienyl, C7H9) (Rh(EtCp) as a triplet)", "note": "Its own record has doubts.", "ωB97M-V": -166.3, "PW6B95-D3(BJ)": -178.0, "PBE0-D3(BJ)": -187.0, "r²SCAN-D4": -220.7}, {"member": "Rh(EtCp) + SiH2Cl2 → RhH(SiHCl2)(EtCp) (EtCp is ethylcyclopentadienyl, C7H9) (Rh(EtCp) as a triplet)", "note": "Its own record has doubts.", "ωB97M-V": -211.5, "PW6B95-D3(BJ)": -216.2, "PBE0-D3(BJ)": -226.3, "r²SCAN-D4": -258.7}, {"member": "Rh(EtCp) + SiH4 → RhH(EtCp)(SiH3) (EtCp is ethylcyclopentadienyl, C7H9) (Rh(EtCp) as a triplet)", "note": "Its own record has doubts.", "ωB97M-V": -190.3, "PW6B95-D3(BJ)": -191.1, "PBE0-D3(BJ)": -208.3, "r²SCAN-D4": -244.5}, {"member": "Rh(EtCp) + SiHCl3 → RhH(SiCl3)(EtCp) (EtCp is ethylcyclopentadienyl, C7H9) (Rh(EtCp) as a triplet)", "note": "Its own record has doubts.", "ωB97M-V": -213.7, "PW6B95-D3(BJ)": -218.8, "PBE0-D3(BJ)": -229.0, "r²SCAN-D4": -260.9}], "agreement": {"margin": 4.0, "all methods": {"on_each_member's_sign": {"agree": 19, "disagree": 0}, "on_each_pair's_order": {"agree": 151, "disagree": 7, "too_close_to_tell": 13}}, "PW6B95-D3(BJ) against ωB97M-V": {"on_each_member's_sign": {"agree": 19, "disagree": 0}, "on_each_pair's_order": {"agree": 158, "disagree": 1, "too_close_to_tell": 12}, "mean_difference": -6.87, "mean_absolute_difference_as_percent_of_the_mean_size": 4.0, "mean_absolute_difference_in_changes_between_members_as_percent_of_their_mean_size": 6.4}, "PBE0-D3(BJ) against ωB97M-V": {"on_each_member's_sign": {"agree": 19, "disagree": 0}, "on_each_pair's_order": {"agree": 157, "disagree": 0, "too_close_to_tell": 14}, "mean_difference": -16.0, "mean_absolute_difference_as_percent_of_the_mean_size": 8.7, "mean_absolute_difference_in_changes_between_members_as_percent_of_their_mean_size": 7.1}, "r²SCAN-D4 against ωB97M-V": {"on_each_member's_sign": {"agree": 19, "disagree": 0}, "on_each_pair's_order": {"agree": 151, "disagree": 7, "too_close_to_tell": 13}, "mean_difference": -58.1, "mean_absolute_difference_as_percent_of_the_mean_size": 31.6, "mean_absolute_difference_in_changes_between_members_as_percent_of_their_mean_size": 15.8}}}, {"quantity": "the enthalpy of the fastest path's highest saddle over the free reactants at 298 K, in kJ/mol", "methods_and_checks": ["Single points in def2-TZVPD in PySCF, on ωB97X-D3(BJ) structures (or in a few cases ωB97X-V's) that the learned potential OrbMol-v2 proposed, with harmonic thermal terms. Each is one reaction of free molecules in the gas, which was listed by rule, and the pair may react faster in another way. Against measurements on small molecules, ωB97M-V missed three of our five marks. Its reaction enthalpies are off by 7 kJ/mol on average (8%) in 27 cases with no transition metal, which passed, and by 20 (24%) in 14 with one, which missed. Its 16 rates of abstraction are off threefold on average, which passed. Its 12 other rates are off twentyfold, and their changes between like cases by 106%, which missed. The worst are its only two of transition metals: Ti(NMe2)4 with NH3 is ten million times too slow, for no known reason, and Fe(CO)4 with H2, which changes spin, 20,000 times too fast. Its 20 activation energies are off by 7 kJ/mol (42%), which missed. In that order CCSD(T), which lacks that Ti case, is off by 6%, 16%, elevenfold, eightfold and 21%. Four more cases have no calculated rate. Nearly all the rates are of silanes and germanes, and none is of Mo, W, Ru, Rh or Ir, nor of an exchange between centres, a silylation, an addition to an oxo or a transfer of O."], "members": [{"member": "Rh(EtCp) + CH3OH → RhH(CH3O)(EtCp) (EtCp is ethylcyclopentadienyl, C7H9) (Rh(EtCp) as a triplet)", "note": "Its own record has doubts.", "ωB97M-V": 8.8, "PW6B95-D3(BJ)": 1.8, "PBE0-D3(BJ)": -4.9, "r²SCAN-D4": -48.7}, {"member": "Rh(EtCp) + H2O → RhH(EtCp)(OH) (EtCp is ethylcyclopentadienyl, C7H9) (Rh(EtCp) as a triplet)", "note": "Its own record has doubts.", "ωB97M-V": 32.4, "PW6B95-D3(BJ)": 27.4, "PBE0-D3(BJ)": 20.7, "r²SCAN-D4": -18.7}, {"member": "Rh(EtCp) + HF → RhH(EtCp)F (EtCp is ethylcyclopentadienyl, C7H9) (Rh(EtCp) as a triplet)", "note": "Its own record has doubts.", "ωB97M-V": 18.5, "PW6B95-D3(BJ)": 14.5, "PBE0-D3(BJ)": 11.0, "r²SCAN-D4": -29.9}, {"member": "Rh(EtCp) + NH3 → RhH(EtCp)(NH2) (EtCp is ethylcyclopentadienyl, C7H9) (Rh(EtCp) as a triplet)", "note": "Its own record has doubts.", "ωB97M-V": 24.4, "PW6B95-D3(BJ)": 17.4, "PBE0-D3(BJ)": 4.0, "r²SCAN-D4": -34.6}], "agreement": {"margin": 4.0, "all methods": {"on_each_member's_sign": {"agree": 0, "disagree": 4}, "on_each_pair's_order": {"agree": 5, "disagree": 1}}, "PW6B95-D3(BJ) against ωB97M-V": {"on_each_member's_sign": {"agree": 3, "disagree": 0, "too_close_to_tell": 1}, "on_each_pair's_order": {"agree": 5, "disagree": 0, "too_close_to_tell": 1}, "mean_difference": -5.75, "mean_absolute_difference_as_percent_of_the_mean_size": 27.3, "mean_absolute_difference_in_changes_between_members_as_percent_of_their_mean_size": 14.3}, "PBE0-D3(BJ) against ωB97M-V": {"on_each_member's_sign": {"agree": 2, "disagree": 1, "too_close_to_tell": 1}, "on_each_pair's_order": {"agree": 5, "disagree": 1}, "mean_difference": -13.3, "mean_absolute_difference_as_percent_of_the_mean_size": 63.4, "mean_absolute_difference_in_changes_between_members_as_percent_of_their_mean_size": 53.1}, "r²SCAN-D4 against ωB97M-V": {"on_each_member's_sign": {"agree": 0, "disagree": 4}, "on_each_pair's_order": {"agree": 5, "disagree": 1}, "mean_difference": -54.0, "mean_absolute_difference_as_percent_of_the_mean_size": 256.8, "mean_absolute_difference_in_changes_between_members_as_percent_of_their_mean_size": 49.8}}}]}